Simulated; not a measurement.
{"subject": "Segregation of Y to the Σ5 (310)[001] symmetric tilt boundary of Mo (bcc)", "series": ["Guests at the Σ5 (310)[001] symmetric tilt boundary of Mo (bcc), in which the guest changes", "Y at the grain boundaries of Mo (bcc), in which the boundary changes", "Y at the Σ5 (310)[001] symmetric tilt boundary of bcc metals, in which the host changes"], "method": "Plane-wave PAW r²SCAN, at a cutoff of 450 eV, with no spin–orbit coupling, zero-point energy or entropy. The periodic cell has 130 sites and one guest for every 0.78 nm² of the boundary, 9.3 Å from its images. Its size is fixed, and its second boundary, whose atoms are held, is 13.2 Å away. The learned potential PET-MAD proposed forms at the boundary from 19 starts. r²SCAN relaxed 4 of those forms, mostly the likeliest to be lowest. The perfect crystal, in a cell of 128 sites, was searched likewise. The starts had the guest both on sites and in holes, and an atom that it replaces goes to the perfect crystal. A guest beside a vacancy wasn't tried, and a large one may lie lower there. Relaxations ran to 0.015 eV/Å, looser than the program's default, on 5 k-points with a Gaussian smearing of 0.25 eV. Each energy is a single point on 26 k-points, at a smearing of 0.15 eV, with a search for lower electronic states, extrapolated to no smearing. In those the program solves a few k-points and interpolates to the rest, which isn't its default, and the search's trials take a coarser mesh. The other cells' meshes are about as dense. The other methods are such single points on r²SCAN's lowest structures, scaled to their own volume of Mo: PBEsol (300 eV, lengths × 0.9932) and RPBE (300 eV, lengths × 1.008). Neighbours are an element's atoms up to 1.25 times as far as its nearest. A segregation energy is a form's energy less that of the guest's lowest form in the perfect crystal, so a negative one means that the boundary binds it. Whether the guest would dissolve or precipitate isn't tested.", "known_errors": "In our tests on 14 cases in metals, twice the area moved the lowest segregation energy by 0.04 eV on average (6% of the mean size, and at most 0.20 eV), and the change in the work of separation by 0.05 eV on average (5% of the mean size, and at most 0.39 eV). Harder searches on other potentials found a form over 0.05 eV lower, in the bulk or at the boundary, in none of 40 random cases, and on the faces in 1 of 40.", "lab_check": "This sort missed its lab check, of segregation energies in metals. Differences between guests' enthalpies in one metal were off by 0.43 eV, or 139% of their measured size. The median of three of our higher-energy boundaries stood for a polycrystal. Ours is the lowest site's energy at 0 K, while a measurement is made hot, and averages over many sites.", "clean_boundary": {"method": "r²SCAN", "crystal": "bcc", "sigma": 5, "disorientation_deg": 36.87, "energy_J_m2": 1.835, "excess_volume_A": 0.24, "work_of_separation_J_m2": 4.91, "roomiest_hole_radius_A": 2.19, "roomiest_hole_radius_in_the_bulk_A": 1.76, "repeat_in_coincidence_cells": 1, "found_by": "A search of 1,734 trials on interatomic potentials, ranked by the learned PET-MAD, varied the grains' slide, the boundary's number of atoms and its repeat, at the crystal's composition. r²SCAN relaxed the lowest candidates, and this is the lowest of those that ended soundly, or the simplest that ties with it."}, "in_the_perfect_crystal": [{"form": "in place of Mo", "r²SCAN": {"site_without_the_guest": {"neighbours": "14 Mo at a mean 2.91 Å", "Voronoi_volume_A3": 15.6}, "guest_to_neighbours_A": {"Mo": [2.81, 2.81, 2.81, 2.81, 2.81, 2.81, 2.81, 2.81, 3.18, 3.18, 3.18, 3.18, 3.18, 3.18]}, "guest_Voronoi_volume_A3": 16.9, "largest_move_of_the_host_A": 0.08, "guest_Bader_charge_e": 1.23}}], "at_the_boundary": [{"form": "in place of Mo, on the plane (the roomiest site)", "such_places_per_nm2": 6.37, "r²SCAN": {"site_without_the_guest": {"neighbours": "12 Mo at a mean 2.95 Å", "Voronoi_volume_A3": 17.3}, "guest_to_neighbours_A": {"Mo": [2.74, 2.74, 2.87, 2.87, 3.04, 3.04, 3.15, 3.15, 3.19, 3.19, 3.23, 3.23, 3.37, 3.37]}, "guest_Voronoi_volume_A3": 19.3, "largest_move_of_the_host_A": 0.16, "guest_Bader_charge_e": 1.31, "segregation_energy_eV": -1.09}}, {"form": "in place of Mo, 1.2 Å from the plane", "such_places_per_nm2": 12.74, "r²SCAN": {"site_without_the_guest": {"neighbours": "11 Mo at a mean 2.87 Å", "Voronoi_volume_A3": 16.4}, "guest_to_neighbours_A": {"Mo": [2.59, 2.74, 2.84, 2.88, 2.89, 2.99, 3.11, 3.18, 3.23]}, "guest_Voronoi_volume_A3": 18.7, "largest_move_of_the_host_A": 0.23, "guest_Bader_charge_e": 1.26, "segregation_energy_eV": -0.62}}, {"form": "in place of Mo, 2.1 Å from the plane", "such_places_per_nm2": 12.74, "r²SCAN": {"site_without_the_guest": {"neighbours": "13 Mo at a mean 2.90 Å", "Voronoi_volume_A3": 16.0}, "guest_to_neighbours_A": {"Mo": [2.71, 2.74, 2.84, 2.86, 2.89, 2.93, 2.95, 3.03, 3.17, 3.18, 3.21, 3.24, 3.35]}, "guest_Voronoi_volume_A3": 18.2, "largest_move_of_the_host_A": 0.22, "guest_Bader_charge_e": 1.25, "segregation_energy_eV": -0.33}}, {"form": "in place of Mo, 3.1 Å from the plane (the tightest site)", "such_places_per_nm2": 12.74, "r²SCAN": {"site_without_the_guest": {"neighbours": "13 Mo at a mean 2.88 Å", "Voronoi_volume_A3": 15.6}, "guest_to_neighbours_A": {"Mo": [2.72, 2.79, 2.79, 2.82, 2.83, 2.83, 2.84, 2.9, 3.17, 3.18, 3.18, 3.2, 3.22, 3.3]}, "guest_Voronoi_volume_A3": 17.0, "largest_move_of_the_host_A": 0.2, "guest_Bader_charge_e": 1.23, "segregation_energy_eV": 0.03}}], "lowest_form": {"segregation_energy_eV": {"r²SCAN": -1.09, "PBEsol": -1.02, "RPBE": -1.02}, "agreement": "The methods agree on the sign. In r²SCAN, PBEsol and RPBE the boundary binds the guest. They span 0.07 eV, or 6% of the largest."}, "cohesion": {"method": "The cell is parted at the weakest cut that was found for the clean boundary (others may be as weak) by 13 Å of vacuum, with a dipole correction, and relaxed. The change in the work of separation is the guest's energy on the faces less that in its lowest form at the boundary (Rice and Wang's measure), so a positive one strengthens it and a negative one embrittles it. This is ideal brittle parting, with no plasticity, and it matters only as far as the guest gathers there. r²SCAN relaxed 1 of the potential's forms on the faces.", "lab_check": "This sort passed its lab check, of the sign of a guest's effect on cohesion in metals. Most of those measurements are loose, and the size of the change is unchecked.", "with_the_guest_in_its_lowest_form_on_or_just_under_either_face": {"form": "in place of Mo, 0.7 Å beyond the outermost plane of a face", "r²SCAN": {"site_without_the_guest": {"neighbours": "7 Mo at a mean 2.79 Å"}, "guest_off_that_site_A": 0.69, "guest_to_neighbours_A": {"Mo": [3.03, 3.03, 3.05, 3.05, 3.26, 3.26, 3.28, 3.53]}, "largest_move_of_the_host_A": 0.1, "guest_Bader_charge_e": 1.38, "change_in_work_function_eV": -0.46, "segregation_energy_eV": -3.55}, "change_in_work_of_separation_eV_per_guest": {"r²SCAN": -2.46, "PBEsol": -2.39, "RPBE": -2.23}, "at_this_coverage": {"r²SCAN": {"J_m2": -0.5, "percent_of_the_clean_work": -10.2}}, "agreement": "The methods agree on the sign. In r²SCAN, PBEsol and RPBE it lowers the work of separation of the boundary. They span 0.23 eV, or 9% of the largest."}, "with_the_guest_left_where_that_cut_finds_it": "the same form"}, "structure": {"about": "The lowest form at the boundary, relaxed in r²SCAN, in Å, from the guest outwards. The boundary is normal to z.", "cell": [[7.877, 4.982, 0.0], [-7.877, 4.982, 0.0], [0.0, 0.0, 26.391]], "atoms": "Y 0.00 0.00 0.00; Mo -1.29 0.83 2.27; Mo 1.29 0.83 -2.27; Mo -1.25 -2.25 1.26; Mo 1.25 -2.25 -1.26; Mo 1.92 0.84 2.20; Mo -1.92 0.84 -2.20; Mo 0.42 2.87 1.23; Mo -0.42 2.87 -1.23; Mo -2.01 -2.18 -1.19; Mo 2.01 -2.18 1.19; Mo -3.23 -0.14 -0.03; Mo 3.23 -0.14 0.03; Mo -0.34 -1.16 -3.15; Mo 0.34 -1.16 3.15; Mo -2.70 2.77 1.19; Mo 2.69 2.77 -1.19; Mo -2.83 -1.17 3.14; Mo 2.83 -1.17 -3.14; Mo -0.33 1.82 -4.16; Mo 0.33 1.83 4.16; Mo 0.32 -4.16 2.13; Mo -0.32 -4.16 -2.13; Mo 3.49 -1.17 3.13; Mo -3.49 -1.17 -3.13; Mo -4.42 0.82 2.12; Mo 4.42 0.82 -2.12; Mo -4.34 -2.16 1.20; Mo 4.34 -2.16 -1.20; Mo 1.24 3.84 -3.14; Mo -1.24 3.85 3.14; Mo 1.25 -0.18 -5.15; Mo -1.25 -0.18 5.15; Mo 2.82 1.81 -4.14; Mo -2.82 1.81 4.14; Mo -1.25 -3.16 4.15; Mo 1.25 -3.17 -4.15; Mo -1.90 -0.18 -5.13; Mo 1.90 -0.17 5.14; Mo -5.05 0.81 -2.13; Mo 5.05 0.81 2.13; Mo 1.91 -3.16 4.14; Mo -1.91 -3.16 -4.14; Mo 3.47 1.81 4.13; Mo -3.47 1.81 -4.13; Mo -6.30 -0.13 0.00; Mo 6.30 -0.13 0.00; Mo 0.33 -2.16 6.12; Mo -0.33 -2.16 -6.12; Mo 4.40 -0.17 -5.12; Mo -4.40 -0.17 5.12; Mo 5.97 -1.13 -3.14; Mo -5.98 -1.13 3.14; Mo 1.24 2.82 -6.11; Mo -1.25 2.82 6.11; Mo 1.90 2.82 6.11; Mo -1.90 2.82 -6.11; Mo 2.82 -2.16 -6.12; Mo -2.82 -2.16 6.12; Mo 0.33 0.82 7.13; Mo -0.33 0.82 -7.13; Mo -5.05 -0.17 -5.12; Mo 5.05 -0.17 5.12; Mo 3.47 -2.16 6.12; Mo -3.48 -2.16 -6.12; Mo 2.82 0.82 -7.12; Mo -2.82 0.82 7.12; Mo 3.48 0.83 7.12; Mo -3.48 0.82 -7.12; Mo -1.25 -1.17 8.12; Mo 1.25 -1.17 -8.12; Mo -1.25 -4.16 7.12; Mo 1.25 -4.16 -7.12; Mo 1.91 -1.17 8.11; Mo -1.91 -1.17 -8.11; Mo 0.33 3.81 8.11; Mo -0.33 3.81 -8.11; Mo 7.55 -0.16 -5.12; Mo -7.55 -0.16 5.12; Mo -4.40 -1.17 8.11; Mo 4.40 -1.17 -8.11; Mo 5.97 0.82 -7.12; Mo -5.97 0.82 7.12; Mo -1.25 1.83 9.09; Mo 1.25 1.83 -9.09; Mo 1.90 1.83 9.09; Mo -1.91 1.83 -9.09; Mo -5.05 -1.17 -8.11; Mo 0.33 -3.15 9.09; Mo -0.33 -3.15 -9.09; Mo 5.06 -1.17 8.11; Mo -2.82 -3.15 9.09; Mo 2.82 -3.15 -9.09; Mo 0.33 -0.18 10.10; Mo -0.34 -0.18 -10.10; Mo -4.40 1.83 9.10; Mo 4.40 1.83 -9.10; Mo 2.81 -0.18 -10.10; Mo -2.82 -0.18 10.10; Mo 3.49 -0.18 10.09; Mo -3.49 -0.18 -10.10; Mo 1.26 -2.15 -11.09; Mo -1.26 -2.15 11.09; Mo -0.32 2.83 -11.09; Mo 0.32 2.83 11.09; Mo -1.89 -2.15 -11.09; Mo 1.89 -2.15 11.09; Mo 5.96 -0.18 -10.09; Mo -5.96 -0.18 10.09; Mo 2.83 2.83 -11.09; Mo -2.83 2.83 11.09; Mo 6.64 -0.18 10.10; Mo -6.64 -0.18 -10.10; Mo -1.15 0.83 12.00; Mo 1.15 0.83 -12.00; Mo 4.41 -2.15 -11.09; Mo -4.41 -2.15 11.09; Mo 2.00 0.83 12.00; Mo -2.00 0.83 -12.00; Mo 0.42 -4.15 12.00; Mo -0.42 -4.15 -12.00; Mo -4.30 0.83 12.00; Mo 4.30 0.83 -12.00; Mo 5.15 0.83 12.00; Mo -5.15 0.83 -12.00; Mo 0.00 -1.21 13.20; Mo 3.15 -1.21 13.20; Mo -3.15 -1.21 13.20; Mo 1.57 3.78 13.20; Mo -1.58 3.78 13.20"}, "run_times": ["relaxations with the learned potential PET-MAD, which propose the guest's sites, 3 runs (128 to 130 atoms): 59 to 102 s each on 16 vCPUs (AMD EPYC, Intel Xeon).", "r²SCAN relaxation, 11 runs (128 to 130 atoms): 177 to 1,959 s each on 8 vCPUs (AMD EPYC, AMD EPYC 9755, Intel Xeon).", "r²SCAN single point, with a search for lower electronic states, in the DFT code, 8 runs (128 to 130 atoms): 340 to 2,633 s each on 16 vCPUs (AMD EPYC, AMD EPYC 9755, Intel Xeon).", "PBEsol stresses of the perfect crystal, for its lattice, in the DFT code (1 atoms): 5 s on 16 vCPUs (AMD EPYC).", "PBEsol single point, with a search for lower electronic states, in the DFT code, 4 runs (128 to 130 atoms): 144 to 668 s each on 16 vCPUs (AMD EPYC, Intel Xeon).", "RPBE stresses of the perfect crystal, for its lattice, in the DFT code (1 atoms): 4 s on 16 vCPUs (AMD EPYC).", "RPBE single point, with a search for lower electronic states, in the DFT code, 4 runs (128 to 130 atoms): 100 to 624 s each on 16 vCPUs (AMD EPYC, Intel Xeon).", "r²SCAN relaxation, 2 runs (130 atoms): 386 to 853 s each on 16 vCPUs (AMD EPYC, Intel Xeon).", "r²SCAN single point, with a search for lower electronic states, in the DFT code (130 atoms): 69 s on one H200.", "PBEsol single point, with a search for lower electronic states, in the DFT code (130 atoms): 33 s on one H100.", "PBEsol single point, with a search for lower electronic states, in the DFT code (130 atoms): 28 s on one H200.", "RPBE single point, with a search for lower electronic states, in the DFT code (130 atoms): 32 s on one H100.", "RPBE single point, with a search for lower electronic states, in the DFT code (130 atoms): 28 s on one H200."]}